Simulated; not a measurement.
{"material": "R3m InSe(0001) on Pnma BaCu₂S₂(101)", "family": "junctions of semiconductors and insulators", "design": {"substrate": "BaCu2S2", "film": "InSe R3m", "fit": 1}, "method": "One abrupt interface between two stoichiometric slabs in vacuum, at 0 K, with the film strained to the substrate. Indices are on the axes of each space group's standard setting. Each crystal was relaxed beforehand in r²SCAN+rVV10 in VASP. The learned potential PET-MAD ranked its faces and endings, and with D3 chose the arrangement, and but for magnetic metals and some other magnets set the film's thinning and inner displacements and each slab's far face, which DFT holds as they are. r²SCAN+rVV10 in our DFT code (PAW, 480 eV, dipole correction) relaxed up to 6 Å on each side of the interface, and the same atoms of each slab alone, for up to three pairs of endings. The values are those of the pair whose joined cell has the lowest energy in that DFT, once their unlike far faces are allowed for. The joined cells have the same atoms, and what one far face costs more than another is taken from single points of the same method, on slabs as wide as one repeat of the ending, which have those far faces, as the potential relaxed them, under the same top. Band edges are those of the unstrained bulk crystals in HSE06, plus any spin–orbit shift, lined up by the atoms' potentials in each slab's middle, and followed to the interface along any field there. The spin–orbit shifts of BaCu₂S₂ and InSe are from r²SCAN in VASP.", "check_against_measurements": {"summary": "The valence offsets were compared with published measurements on 103 pairs, whatever face was measured, and the conduction offsets on 40, many of them derived from measured gaps. They were 0.91 and 0.93 eV off (root mean square). Half of the valence offsets were within 0.38 eV, but 19 missed by over 1 eV, and the worst by 3.9 eV. Sorted afterwards, those with a face that is said to be made neutral by a partly filled plane, or with a warning of a field, did no better than predicting no change, and those with a gap of over 6 eV were about 1.2 eV off. The work and the dipole are unchecked. About a fifth of the library was added after this comparison: most of its magnets, ordered alloys and semimetals, every crystal of over 24 atoms, and those with Pr, Nd or a noble gas.", "properties": {"valence offset": {"bar": "missed, with a mean error in a change of 0.92 eV, against a bar of 0.35 and 1.76 for predicting no change", "least_change_taken_as_resolved": "0.95 eV"}, "conduction offset": {"bar": "missed, with a mean error in a change of 0.70 eV, against a bar of 0.35 and 1.42 for predicting no change", "least_change_taken_as_resolved": "0.95 eV"}}}, "known_limit": "Our DFT code often warns that a k-mesh, which is shifted off Γ, lacks the crystal's symmetry. For 107 bulk crystals with that warning, the HSE06 gaps were within 0.1 eV of VASP's. Its effect on the slabs is untested.", "warnings": ["Nothing tests how far the two crystals would react in time, or whether this interface could be grown. Other faces, endings or oxygen contents can give very different values."], "caution": "Some of these results are doubtful; see the notes after them.", "substrate": {"formula": "BaCu2S2", "space_group": "Pnma", "lattice_lengths_A": [9.189, 4.003, 10.32], "face": "(101)", "cells_in_the_ending": 1, "outer_planes_before_relaxing": "S₂, BaCu at 0.6 Å, Cu at 1.0 Å, Cu at 1.5 Å", "on_the_relaxed_bare_face": "each element's outermost atom lies at a depth of 0.0 Å for S, 0.6 Å for Cu and 0.7 Å for Ba", "hse06_gap_eV": 2.03, "r2scan_rvv10_gap_without_spin_orbit_coupling_eV": 1.29, "spin_orbit_coupling_included": true, "bare_ionisation_energy_eV": 4.83, "bare_electron_affinity_eV": 2.8}, "film": {"formula": "InSe", "space_group": "R3m", "lattice_lengths_A": [4.022, 4.022, 25.297], "face": "(0001)", "cells_in_the_ending": 1, "outer_planes_before_relaxing": "Se, In at 1.3 Å", "on_the_relaxed_bare_face": "each element's outermost atom lies at a depth of 0.0 Å for Se and 1.3 Å for In", "note": "The lattice lengths are the unstrained crystal's, and the bare levels the strained film's.", "hse06_gap_eV": 1.12, "r2scan_rvv10_gap_without_spin_orbit_coupling_eV": 0.8, "spin_orbit_coupling_included": true, "bare_ionisation_energy_eV": 5.66, "bare_electron_affinity_eV": 4.53}, "fit": "4 cells of InSe(0001) on 1 of BaCu₂S₂(101), with [1-210] along [010], in 55.3 Å² and 128 atoms; the film is strained by −0.5% and −0.8% in the plane and +0.6% along its normal", "values": {"valence_offset_eV": -0.91, "conduction_offset_eV": -1.82, "work_of_separation_J_per_m2": 0.35, "shortest_distance_across_A": 2.41, "interface_dipole_eV": -0.08, "alignment": "staggered (type II), with the lower conduction edge in InSe and the higher valence edge in BaCu₂S₂"}, "standard_errors": {"valence_offset_eV": 0.2, "conduction_offset_eV": 0.2, "interface_dipole_eV": 0.2}, "definitions": {"valence_offset_eV": "The film's valence edge less the substrate's.", "conduction_offset_eV": "The film's conduction edge less the substrate's.", "work_of_separation_J_per_m2": "The energy to part the interface into two relaxed slabs, with the film still strained.", "shortest_distance_across_A": "The shortest distance between an atom of the substrate and one of the film.", "interface_dipole_eV": "How far joining raises the film's levels against the substrate's, from where a common vacuum level puts them.", "standard_errors": "Rough allowances for tied endings, a field in a slab, charge in r²SCAN's bands or a semimetal's gap on the k-mesh. They aren't statistical, and leave out the method's own error."}, "search": ["the learned potential PET-MAD, with D3's dispersion, relaxed 48 placings of 3 pairs of endings, and has a work of separation of 0.45 J/m² for this one", "BaCu₂S₂ ends, before relaxing and in one cell of its face, in S₂, BaCu at 0.6 Å, Cu at 1.0 Å, Cu at 1.5 Å", "InSe ends, before relaxing and in one cell of its face, in Se, In at 1.3 Å"], "other_endings": ["in the same DFT with BaCu₂S₂ ending in S, BaCu at 1.2 Å, CuS at 2.1 Å, S₂ at 3.1 Å, which ranks 0.17 J/m² behind: valence offset −0.47 eV, conduction offset −1.38 eV, dipole +0.06 eV and work of separation 0.31 J/m², with a bare ionisation energy of 5.13 eV for BaCu₂S₂ and Se–S nearest across (its joined cell's furthest atom, of S, moved 0.85 Å; less sure, for charge in r²SCAN's own bands)", "in the same DFT with BaCu₂S₂ ending in CuS, S at 0.6 Å, BaCu at 0.9 Å, BaCu at 1.8 Å, which ranks 0.17 J/m² behind: valence offset −0.82 eV, conduction offset −1.72 eV, dipole −0.21 eV and work of separation 0.34 J/m², with a bare ionisation energy of 5.05 eV for BaCu₂S₂ and Se–Cu nearest across (its joined cell's furthest atom, of Cu, moved 0.93 Å; less sure, for charge in r²SCAN's own bands)"], "bonding": "shortest distance across 2.41 Å (Se–Cu, the film's atom first); contacts within 1.17 times their covalent radii and 0.7 Å of both atoms' shortest: Se–Cu 1.8 per nm² at 2.41 Å, Se–Ba 1.8 per nm² at 3.57 Å", "structure": {"cell_A": [[4.003, 0.0, 0.0], [0.0, 13.818, 0.0], [0.0, 0.0, 64.8]], "symbols": "S Cu S Ba Cu Cu Ba S Cu S S S Cu Ba Cu Cu Ba Cu S S S Cu S Ba Cu Cu Ba S Cu S S S Cu Ba Cu Cu Ba Cu S S S Cu S Ba Cu Cu Ba S Cu S S S Cu Ba Cu Cu Ba Cu S S S Cu S Ba Cu Cu Ba S Cu S S S Cu Ba Cu Cu Ba Cu S S Se In In Se Se In In Se Se In In Se Se In In Se Se In In Se Se In In Se Se In In Se Se In In Se Se In In Se Se In In Se Se In In Se Se In In Se", "substrate_atoms": 80, "positions_from_the_learned_potential_A": [[0.99, 11.31, 6.55], [2.99, 10.47, 7.18], [1.01, 5.13, 7.02], [3.0, 13.49, 7.56], [1.0, 3.07, 7.85], [3.01, 5.1, 8.1], [1.0, 7.77, 8.38], [3.0, 2.38, 8.75], [1.0, 11.15, 9.03], [3.0, 9.9, 9.39], [1.0, 13.27, 10.09], [3.0, 6.18, 10.34], [3.0, 0.84, 10.52], [1.0, 3.65, 10.84], [3.0, 8.37, 11.2], [1.0, 6.71, 11.65], [3.0, 11.53, 11.95], [1.0, 0.5, 12.25], [1.0, 8.98, 12.4], [3.0, 1.83, 12.67], [1.0, 5.16, 13.46], [3.0, 3.98, 13.66], [1.0, 12.69, 14.02], [3.0, 7.34, 14.38], [1.0, 10.21, 14.42], [3.0, 12.63, 15.21], [1.0, 1.68, 15.25], [3.0, 10.15, 15.62], [1.0, 5.04, 15.97], [3.0, 3.86, 16.17], [1.0, 7.19, 16.97], [3.0, 0.05, 17.23], [3.0, 8.53, 17.38], [1.0, 11.32, 17.68], [3.0, 2.3, 17.99], [1.0, 0.62, 18.51], [3.0, 5.42, 18.82], [1.0, 8.2, 19.11], [1.0, 2.87, 19.26], [3.0, 9.54, 19.53], [1.0, 12.87, 20.32], [3.0, 11.69, 20.52], [1.0, 6.58, 20.88], [3.0, 1.23, 21.24], [1.0, 4.1, 21.29], [3.0, 6.52, 22.07], [1.0, 9.39, 22.11], [3.0, 4.04, 22.48], [1.0, 12.75, 22.84], [3.0, 11.57, 23.04], [1.0, 1.08, 23.83], [3.0, 7.76, 24.09], [3.0, 2.42, 24.25], [1.0, 5.21, 24.54], [3.0, 10.0, 24.85], [1.0, 8.33, 25.37], [3.0, 13.12, 25.68], [1.0, 2.09, 25.97], [1.0, 10.57, 26.13], [3.0, 3.43, 26.39], [1.0, 6.76, 27.18], [3.0, 5.58, 27.39], [1.0, 0.47, 27.74], [3.0, 8.9, 28.09], [1.0, 11.79, 28.16], [3.0, 0.44, 29.01], [1.01, 3.32, 28.96], [3.0, 11.75, 29.33], [1.0, 6.65, 29.71], [3.01, 5.47, 29.83], [1.01, 8.71, 30.67], [3.0, 1.52, 31.11], [3.01, 9.99, 30.95], [1.0, 12.76, 31.52], [3.0, 4.07, 31.77], [1.0, 2.48, 31.93], [3.0, 7.1, 32.56], [1.01, 10.33, 33.82], [1.0, 4.58, 32.81], [3.01, 10.85, 33.05], [1.05, 4.82, 58.25], [3.05, 3.67, 56.96], [3.04, 3.67, 54.17], [3.04, 1.36, 52.89], [3.04, 3.67, 49.76], [1.04, 2.52, 48.48], [1.04, 2.52, 45.69], [3.04, 3.66, 44.41], [1.04, 2.52, 41.28], [3.04, 1.38, 40.0], [1.04, 4.76, 37.14], [1.04, 2.48, 35.85], [3.05, 8.27, 58.25], [1.05, 7.13, 56.96], [1.04, 7.12, 54.17], [1.04, 4.82, 52.89], [1.04, 7.12, 49.76], [3.04, 5.97, 48.48], [3.04, 5.97, 45.69], [1.04, 7.12, 44.41], [3.04, 5.97, 41.28], [1.04, 4.82, 39.98], [3.04, 8.2, 37.28], [3.04, 5.98, 35.86], [1.05, 11.73, 58.25], [3.05, 10.58, 56.96], [3.04, 10.58, 54.17], [3.04, 8.27, 52.89], [3.04, 10.58, 49.76], [1.04, 9.43, 48.48], [1.04, 9.42, 45.69], [3.04, 10.57, 44.41], [1.04, 9.43, 41.28], [3.04, 8.27, 40.05], [1.04, 11.81, 37.22], [1.04, 9.39, 36.01], [3.05, 1.36, 58.25], [1.05, 0.22, 56.96], [1.04, 0.21, 54.17], [1.04, 11.72, 52.89], [1.04, 0.21, 49.76], [3.04, 12.88, 48.48], [3.04, 12.88, 45.69], [1.04, 0.21, 44.41], [3.04, 12.88, 41.28], [1.04, 11.74, 40.01], [3.04, 1.4, 37.21], [3.05, 12.92, 35.89]], "relaxed_positions_A": [[0.99, 11.31, 6.55], [2.99, 10.47, 7.18], [1.01, 5.13, 7.02], [3.0, 13.49, 7.56], [1.0, 3.07, 7.85], [3.01, 5.1, 8.1], [1.0, 7.77, 8.38], [3.0, 2.38, 8.75], [1.0, 11.15, 9.03], [3.0, 9.9, 9.39], [1.0, 13.27, 10.09], [3.0, 6.18, 10.34], [3.0, 0.84, 10.52], [1.0, 3.65, 10.84], [3.0, 8.37, 11.2], [1.0, 6.71, 11.65], [3.0, 11.53, 11.95], [1.0, 0.5, 12.25], [1.0, 8.98, 12.4], [3.0, 1.83, 12.67], [1.0, 5.16, 13.46], [3.0, 3.98, 13.66], [1.0, 12.69, 14.02], [3.0, 7.34, 14.38], [1.0, 10.21, 14.42], [3.0, 12.63, 15.21], [1.0, 1.68, 15.25], [3.0, 10.15, 15.62], [1.0, 5.04, 15.97], [3.0, 3.86, 16.17], [1.0, 7.19, 16.97], [3.0, 0.05, 17.23], [3.0, 8.53, 17.38], [1.0, 11.32, 17.68], [3.0, 2.3, 17.99], [1.0, 0.62, 18.51], [3.0, 5.42, 18.82], [1.0, 8.2, 19.11], [1.0, 2.87, 19.26], [3.0, 9.54, 19.53], [1.0, 12.87, 20.32], [3.0, 11.69, 20.52], [1.0, 6.58, 20.88], [3.0, 1.23, 21.24], [1.0, 4.1, 21.29], [3.0, 6.52, 22.07], [1.0, 9.39, 22.11], [3.0, 4.04, 22.48], [1.0, 12.75, 22.84], [3.0, 11.57, 23.04], [1.0, 1.08, 23.83], [3.0, 7.76, 24.09], [3.0, 2.42, 24.25], [1.0, 5.21, 24.54], [3.0, 10.0, 24.85], [1.0, 8.33, 25.37], [3.0, 13.12, 25.68], [1.0, 2.09, 25.97], [1.0, 10.57, 26.13], [3.0, 3.43, 26.39], [1.0, 6.76, 27.18], [3.0, 5.58, 27.39], [1.0, 0.47, 27.74], [3.0, 8.91, 28.08], [1.0, 11.82, 28.15], [3.0, 0.41, 29.01], [1.0, 3.31, 28.97], [3.0, 11.74, 29.33], [1.0, 6.66, 29.69], [3.0, 5.47, 29.86], [1.0, 8.72, 30.69], [3.0, 1.52, 31.12], [3.0, 10.02, 30.97], [1.0, 12.81, 31.47], [3.0, 4.02, 31.8], [1.0, 2.48, 31.94], [3.0, 7.06, 32.5], [1.01, 10.35, 33.78], [1.0, 4.55, 32.88], [3.01, 10.85, 33.09], [1.05, 4.8, 58.25], [3.05, 3.66, 56.96], [3.04, 3.65, 54.18], [3.04, 1.35, 52.89], [3.04, 3.65, 49.77], [1.04, 2.5, 48.48], [1.04, 2.5, 45.69], [3.04, 3.65, 44.41], [1.04, 2.5, 41.28], [3.04, 1.36, 40.0], [1.04, 4.77, 37.16], [1.04, 2.47, 35.88], [3.05, 8.26, 58.25], [1.05, 7.11, 56.96], [1.04, 7.11, 54.18], [1.04, 4.8, 52.89], [1.04, 7.11, 49.77], [3.04, 5.96, 48.48], [3.04, 5.95, 45.69], [1.04, 7.1, 44.41], [3.04, 5.96, 41.28], [1.04, 4.8, 39.98], [3.04, 8.21, 37.28], [3.04, 5.97, 35.9], [1.05, 11.71, 58.25], [3.05, 10.57, 56.96], [3.04, 10.56, 54.18], [3.04, 8.25, 52.89], [3.04, 10.56, 49.77], [1.04, 9.41, 48.48], [1.04, 9.41, 45.69], [3.04, 10.56, 44.41], [1.04, 9.41, 41.28], [3.04, 8.26, 40.04], [1.04, 11.77, 37.22], [1.03, 9.38, 35.99], [3.05, 1.35, 58.25], [1.05, 0.2, 56.96], [1.04, 0.2, 54.18], [1.04, 11.71, 52.89], [1.04, 0.2, 49.77], [3.04, 12.87, 48.48], [3.04, 12.86, 45.69], [1.04, 0.19, 44.41], [3.04, 12.86, 41.28], [1.04, 11.72, 40.01], [3.04, 1.38, 37.22], [3.04, 12.9, 35.93]], "largest_force_eV_per_A": 0.01}, "notes_on_the_results": {"warnings": ["The slab of BaCu₂S₂ carries a field, by which its levels are put 0.20 eV higher at the interface than in its middle. The values are less sure for that.", "In r²SCAN's narrower gaps the two crystals' bands overlap, so charge that passes between them may make the offsets too small.", "The crystals have begun to react or mix, and the values include that. These atoms have lost at least half of their shortest bonds to their own crystal, and are bonded to the other: 1 Cu of BaCu₂S₂ (from Cu to Se).", "The comparison with measurements ranked the pairs of endings by their works of separation less the learned potential's costs of cutting their faces, and wasn't repeated with this ranking."]}, "run_times": ["structure search with the learned potential PET-MAD and D3 (128 atoms): 299 s on 16 vCPUs (AMD EPYC).", "r²SCAN+rVV10 potentials and edges of a bulk crystal in our DFT code, 2 runs (4 to 20 atoms): 8 s each on 16 vCPUs (AMD EPYC, Intel Xeon).", "HSE06 band edges of a bulk crystal in our DFT code (20 atoms): 9 s on 60 vCPUs (AMD EPYC).", "HSE06 band edges of a bulk crystal in our DFT code (4 atoms): 13 s on 16 vCPUs (AMD EPYC).", "r²SCAN+rVV10 relaxation of a slab in our DFT code, 7 runs (48 to 128 atoms): 81 to 1,680 s each on 16 vCPUs (AMD EPYC, Intel Xeon).", "r²SCAN+rVV10 single point of a slab in our DFT code, 7 runs (48 to 128 atoms): 55 to 787 s each on 16 vCPUs (AMD EPYC, Intel Xeon).", "r²SCAN+rVV10 single points of two or three slabs that differ in their far faces, for the ranking, in our DFT code, 2 runs (80 to 100 atoms): 258 to 285 s each on 16 vCPUs (Intel Xeon).", "HSE06 band edges of BaCu₂S₂, at listed points and over the zone, in our DFT code (20 atoms): 32 s on 16 vCPUs (AMD EPYC).", "HSE06 band edges of InSe, at listed points and over the zone, in our DFT code (4 atoms): 20 s on 16 vCPUs (AMD EPYC)."]}